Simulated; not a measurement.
{"formula": "RbB3H8", "space_group": "Cmcm", "property": "effective masses", "method": {"name": "r²SCAN without spin–orbit coupling or phonons, as the bare bands' conductivity masses, averaged over each edge's carriers at 300 K", "program": "The DFT code and BoltzTraP2 26.3.1", "known_error": "In our tests against HSE06 with spin–orbit coupling, r²SCAN's mean masses were 8% off for the electrons of 12 semiconductors and 13% off for the holes of nine, which were mostly too light."}, "notes": ["A carrier's mass is the harmonic mean over directions.", "The distance to the next band is the least at one k-point, among the states within 0.1 eV of the edge.", "Coordinates of k are in the reciprocal axes of the conventional cell.", "The remaining notes are on the crystal's structure and ground state.", "The gap in r²SCAN is typically 20 to 30% too narrow, by our tests."], "structure": {"cell": {"a": 7.184, "b": 8.253, "c": 8.417}, "sites": [["Rb", "4c", 0, 0.1746, 0.25], ["B", "4c", 0, 0.5975, 0.25], ["B", "8f", 0, 0.2175, 0.643], ["H", "8f", 0, 0.3567, 0.5812], ["H", "8g", 0.1404, 0.5182, 0.25], ["H", "16h", 0.142, 0.1575, 0.5941]], "relaxed_in": "r²SCAN", "starting_structure": "a guess, made by putting other elements into another crystal's structure, and relaxing or resizing it with learned potentials"}, "values": {"electron_mass_mₑ": 1.3, "electron_masses_by_direction_mₑ": {"along b": 0.8, "along a": 1.1, "along c": 4.5}, "electron_density_of_states_mass_mₑ": 1.8, "effective_density_of_conduction_states_at_300_K_per_cm3": 5.9e+19, "conduction_bottom_at": "zone-boundary point k = (0, 1, 0)", "distance_to_the_next_conduction_band_eV": 0.0, "hole_mass_mₑ": 2.5, "hole_masses_by_direction_mₑ": {"along c": 1.7, "along a": 2.0, "along b": 9.7}, "hole_density_of_states_mass_mₑ": 3.2, "effective_density_of_valence_states_at_300_K_per_cm3": 1.5e+20, "valence_top_at": "zone-boundary point k = (0, 1, 0)", "distance_to_the_next_valence_band_eV": 0.0}, "ground_state": {"method": "r²SCAN", "program": "dft", "energy_above_hull_meV_per_atom": 49, "magnetic_order": "none"}, "notes_on_the_results": {"notes": ["The remaining notes are on the crystal's structure and ground state.", "The crystal's relaxation began in space group P2_1/m with 24 atoms in the primitive cell, and ended within 0.03 Å of the higher symmetry of space group Cmcm."]}, "run_times": {"this_property": ["r²SCAN single point with band energies, 5 runs (24 atoms, 40 k-points): from 4 s (bands at 320 k-points) to 13 s (bands at 256 k-points) on 16 vCPUs, summing to 42 s.", "BoltzTraP2, band interpolation and Boltzmann transport (24 atoms, 7 bands, 575 irreducible k-points): 8 s on 4 vCPUs (AMD EPYC).", "Together these used 12 vCPU-minutes."]}}